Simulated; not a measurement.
{"material": "P6/mmm La₁₀Si₈O₃(10-10) on R3m MoS₂(0001)", "family": "metals on semiconductors and insulators", "design": {"substrate": "MoS2 R3m", "film": "La10Si8O3", "fit": 1}, "method": "One abrupt interface between two stoichiometric slabs in vacuum, at 0 K, with the film strained to the substrate. Indices are on the axes of each space group's standard setting. Each crystal was relaxed beforehand in r²SCAN+rVV10 in VASP. The learned potential PET-MAD ranked its faces and endings, and with D3 chose the arrangement, and but for magnetic metals and some other magnets set the film's thinning and inner displacements and each slab's far face, which DFT holds as they are. r²SCAN+rVV10 in our DFT code (PAW, 480 eV, dipole correction) relaxed up to 6 Å on each side of the interface, and the same atoms of each slab alone, for up to three pairs of endings. The values are those of the pair with the highest work of separation less the cost of its two cuts, which is the potential's less what the bare slabs gain in DFT. Band edges are those of the unstrained bulk crystals in HSE06, plus any spin–orbit shift from r²SCAN in VASP, lined up by the atoms' potentials in each slab's middle, and followed to the interface along any field there.", "check_against_measurements": {"summary": "The barriers were compared with published measurements on 249 pairs, whatever face was measured and with a pair's two barriers related by its measured gap, and were 0.45 eV off for electrons and 0.53 for holes (root mean square), with the largest misses on wide gaps. Their differences between two substrates under one metal beat predicting none, though for electrons only narrowly without the gaps of over 5 eV, but those between two metals on one substrate didn't: they were 0.44 eV off against 0.38, though 70% of those measured at 0.2 eV or more had the right sign. The works were compared with those of 62 pairs, mostly from liquid drops on ceramics or glass and then raised by 28% (the median by which the solid metals' calculated surface energies exceed their liquids' measured surface tensions), and were 0.76 J/m² too high on average, most of all on nitrides, SiC and diamond, and their differences were worse than predicting none (1.04 against 0.54 J/m²). The dipole is unchecked. Where two metals' barriers were calculated to differ by 0.65 eV or more, the measured difference was typically a third of that, so a ranking of metals is the calculation's, and may not hold in real contacts. The 25 electron barriers that were calculated at 0.6 eV or less, with 1.5 eV or more for holes, were 0.5 eV too low on average. About a fifth of the library was added after this comparison: most of its magnets, ordered alloys and semimetals, every crystal of over 24 atoms, and those with Pr, Nd or a noble gas. Eleven electron barriers with those metals, seven of them Cr's, were then 0.77 eV off, or 0.43 without Cr on BN, which was 2.2 eV too low. Three more were stopped unfinished.", "properties": {"electron barrier": {"bar": "missed, with an error in a change of substrate of 0.63 eV, against a bar of 0.40 and 1.31 for predicting no change", "least_change_taken_as_resolved": "0.65 eV"}, "hole barrier": {"bar": "missed, with an error in a change of substrate of 0.80 eV, against a bar of 0.40 and 1.71 for predicting no change", "least_change_taken_as_resolved": "0.8 eV"}}, "failed": {"a barrier's change between two metals on one substrate": "an error of 0.44 eV, against a bar of 0.40 and 0.38 for predicting no change", "work of separation": "an error in a change of 1.04 J/m², against a bar of 0.45 and 0.54 for predicting no change"}}, "known_limit": "Against measurements of liquid metals on crystals with a gap, this method's works of separation did worse than predicting no change. They are those of ideal, clean faces, and can be many times the measured ones, above all on diamond, SiC and nitrides. Our DFT code often warns that a k-mesh, which is shifted off Γ, lacks the crystal's symmetry. For 107 bulk crystals with that warning, the HSE06 gaps were within 0.1 eV of VASP's. Its effect on the slabs is untested.", "warnings": ["Nothing tests how far the two crystals would react in time, or whether this interface could be grown. Other faces, endings or oxygen contents can give very different values."], "substrate": {"formula": "MoS2", "space_group": "R3m", "lattice_lengths_A": [3.178, 3.178, 18.608], "face": "(0001)", "cells_in_the_ending": 1, "outer_planes_before_relaxing": "S, Mo at 1.6 Å", "on_the_relaxed_bare_face": "each element's outermost atom lies at a depth of 0.0 Å for S and 1.6 Å for Mo", "hse06_gap_eV": 1.41, "r2scan_rvv10_gap_without_spin_orbit_coupling_eV": 1.02, "spin_orbit_coupling_included": true, "bare_ionisation_energy_eV": 5.74, "bare_electron_affinity_eV": 4.33}, "film": {"formula": "La10Si8O3", "space_group": "P6/mmm", "lattice_lengths_A": [10.943, 10.943, 4.663], "face": "(10-10)", "cells_in_the_ending": 1, "outer_planes_before_relaxing": "LaO, La at 0.8 Å, Si at 1.6 Å, La₂Si₂ at 2.7 Å (the cut goes through a plane of La₂O₂, and leaves it partly filled, with LaO)", "on_the_relaxed_bare_face": "each element's outermost atom lies at a depth of 0.0 Å for La, 0.3 Å for O and 1.7 Å for Si", "note": "The lattice lengths are the unstrained crystal's, and the bare levels the strained film's.", "bare_work_function_eV": 2.39}, "fit": "2 cells of La₁₀Si₈O₃(10-10) on 12 of MoS₂(0001), with [0001] along [2-1-10], in 104.9 Å² and 228 atoms; the film is strained by +2.2% and +0.6% in the plane and −1.0% along its normal", "values": {"electron_barrier_eV": 0.4, "hole_barrier_eV": 1.01, "work_of_separation_J_per_m2": 0.87, "shortest_distance_across_A": 2.8, "interface_dipole_eV": -2.34}, "standard_errors": {}, "definitions": {"electron_barrier_eV": "The substrate's conduction edge less the Fermi level.", "hole_barrier_eV": "The Fermi level less the substrate's valence edge.", "work_of_separation_J_per_m2": "The energy to part the interface into two relaxed slabs, with the film still strained.", "shortest_distance_across_A": "The shortest distance between an atom of the substrate and one of the film.", "interface_dipole_eV": "How far joining raises the film's levels against the substrate's, from where a common vacuum level puts them."}, "search": ["the learned potential PET-MAD, with D3's dispersion, relaxed 32 placings of 3 pairs of endings, and has a work of separation of 1.16 J/m² for this one", "MoS₂ ends, before relaxing and in one cell of its face, in S, Mo at 1.6 Å", "La₁₀Si₈O₃ ends, before relaxing and in one cell of its face, in LaO, La at 0.8 Å, Si at 1.6 Å, La₂Si₂ at 2.7 Å (the cut goes through a plane of La₂O₂, and leaves it partly filled, with LaO)"], "other_endings": ["in the same DFT with La₁₀Si₈O₃ ending in La₂Si₂, Si at 1.2 Å, La at 2.0 Å, La₂O₂ at 2.7 Å, which ranks 0.04 J/m² behind: electron barrier 0.35 eV, hole barrier 1.06 eV, dipole −1.70 eV and work of separation 0.85 J/m², with a bare work function of 2.98 eV for La₁₀Si₈O₃ and Si–S nearest across (its joined cell's furthest atom, of La, moved 0.34 Å)", "in the same DFT with La₁₀Si₈O₃ ending in La₂Si₂O, La₂Si₂ at 2.0 Å, which ranks 0.13 J/m² behind: electron barrier 0.31 eV, hole barrier 1.10 eV, dipole −1.54 eV and work of separation 0.76 J/m², with a bare work function of 3.09 eV for La₁₀Si₈O₃ and La–S nearest across (its joined cell's furthest atom, of O, moved 0.54 Å)"], "bonding": "shortest distance across 2.80 Å (La–S, the film's atom first); contacts within 1.17 times their covalent radii and 0.7 Å of both atoms' shortest: La–S 9.5 per nm² at 2.80–3.29 Å", "structure": {"cell_A": [[-4.766, -8.256, 0.0], [9.533, -5.504, 0.0], [0.0, 0.0, 56.0]], "symbols": "S Mo S S Mo S S Mo S S Mo S S Mo S S Mo S S Mo S S Mo S S Mo S S Mo S S Mo S S Mo S S Mo S S Mo S S Mo S S Mo S S Mo S S Mo S S Mo S S Mo S S Mo S S Mo S S Mo S S Mo S S Mo S S Mo S S Mo S S Mo S S Mo S S Mo S S Mo S S Mo S S Mo S S Mo S S Mo S S Mo S S Mo S S Mo S S Mo S S Mo S S Mo S S Mo S S Mo S S Mo S S Mo S S Mo S S Mo S S Mo S La O La Si Si Si La La La La Si Si O La La Si Si Si La La La O O La Si Si Si La La La La Si Si O La La Si Si Si La La O La O La Si Si Si La La La La Si Si O La La Si Si Si La La La O O La Si Si Si La La La La Si Si O La La Si Si Si La La O", "substrate_atoms": 144, "positions_from_the_learned_potential_A": [[-0.0, -7.33, 6.82], [-0.0, -5.5, 8.37], [-0.0, -7.33, 9.92], [-1.59, -8.26, 12.96], [-1.59, -6.42, 14.51], [-1.59, -8.26, 16.07], [-1.59, -6.42, 19.16], [-0.0, -7.34, 20.72], [-1.59, -6.42, 22.27], [-0.01, -7.36, 25.29], [-0.01, -5.52, 26.83], [0.05, -7.33, 28.4], [-1.59, -4.58, 6.82], [7.94, -8.25, 8.37], [-1.59, -4.58, 9.92], [6.36, -11.01, 12.96], [6.36, -9.17, 14.51], [-3.18, -5.5, 16.07], [6.36, -9.17, 19.16], [-1.59, -4.59, 20.72], [6.36, -9.17, 22.27], [-1.6, -4.6, 25.27], [7.93, -8.25, 26.83], [-1.59, -4.55, 28.4], [4.76, -10.08, 6.82], [4.76, -8.25, 8.37], [4.76, -10.08, 9.92], [3.18, -11.01, 12.96], [3.18, -9.17, 14.51], [3.18, -11.01, 16.07], [3.18, -9.17, 19.16], [4.77, -10.09, 20.72], [3.18, -9.17, 22.27], [4.77, -10.1, 25.31], [4.77, -8.26, 26.86], [4.76, -10.07, 28.45], [3.18, -7.33, 6.82], [3.18, -5.5, 8.37], [3.18, -7.33, 9.92], [1.59, -8.26, 12.96], [1.59, -6.42, 14.51], [1.59, -8.26, 16.07], [1.59, -6.42, 19.16], [3.18, -7.34, 20.72], [1.59, -6.42, 22.27], [3.2, -7.38, 25.27], [3.25, -5.55, 26.8], [3.2, -7.35, 28.4], [1.59, -4.58, 6.82], [1.59, -2.74, 8.37], [1.59, -4.58, 9.92], [0.0, -5.5, 12.96], [-0.0, -3.67, 14.51], [0.0, -5.5, 16.07], [0.0, -3.67, 19.16], [1.59, -4.59, 20.72], [0.0, -3.67, 22.27], [1.6, -4.6, 25.26], [1.59, -2.75, 26.83], [1.69, -4.65, 28.28], [-0.0, -1.83, 6.82], [4.76, -13.75, 8.37], [-0.0, -1.82, 9.92], [7.94, -8.26, 12.96], [7.94, -6.42, 14.51], [-1.59, -2.75, 16.07], [7.94, -6.42, 19.16], [-0.0, -1.83, 20.72], [7.94, -6.42, 22.27], [-0.0, -1.83, 25.27], [9.51, -5.52, 26.86], [-0.04, -1.87, 28.41], [6.35, -7.33, 6.82], [6.35, -5.5, 8.37], [6.35, -7.33, 9.92], [4.77, -8.26, 12.96], [4.77, -6.42, 14.51], [4.77, -8.26, 16.07], [4.77, -6.42, 19.16], [6.36, -7.34, 20.72], [4.77, -6.42, 22.27], [6.35, -7.34, 25.29], [6.36, -5.52, 26.86], [6.36, -7.35, 28.43], [4.76, -4.58, 6.82], [-0.0, -11.0, 8.37], [4.76, -4.58, 9.92], [3.18, -5.5, 12.96], [3.18, -3.67, 14.51], [3.18, -5.5, 16.07], [3.18, -3.67, 19.16], [4.77, -4.59, 20.72], [3.18, -3.67, 22.27], [4.8, -4.6, 25.27], [4.79, -2.77, 26.84], [4.78, -4.61, 28.4], [-1.59, -10.08, 6.82], [-1.59, -8.25, 8.37], [-1.59, -10.08, 9.92], [1.59, -2.75, 12.96], [1.59, -0.92, 14.51], [1.59, -2.75, 16.07], [1.59, -0.92, 19.16], [3.18, -1.83, 20.72], [-3.18, -9.17, 22.27], [-1.58, -10.08, 25.29], [-1.59, -8.27, 26.88], [3.19, -1.9, 28.4], [-3.18, -7.33, 6.82], [6.35, -11.0, 8.37], [-3.18, -7.33, 9.92], [9.53, -5.5, 12.96], [4.77, -11.92, 14.51], [-4.77, -8.26, 16.07], [4.77, -11.92, 19.16], [-3.18, -7.34, 20.72], [4.77, -11.92, 22.27], [-3.18, -7.35, 25.31], [6.35, -11.0, 26.86], [-3.24, -7.31, 28.44], [3.18, -12.83, 6.82], [3.18, -11.0, 8.37], [3.18, -12.83, 9.92], [6.36, -5.5, 12.96], [6.36, -3.67, 14.51], [6.36, -5.5, 16.07], [6.36, -3.67, 19.16], [7.94, -4.59, 20.72], [1.59, -11.92, 22.27], [7.95, -4.59, 25.31], [3.17, -11.01, 26.88], [7.92, -4.6, 28.45], [1.59, -10.08, 6.82], [1.59, -8.25, 8.37], [1.59, -10.08, 9.92], [4.77, -2.75, 12.96], [-0.0, -9.17, 14.51], [0.0, -11.01, 16.07], [0.0, -9.17, 19.16], [1.59, -10.09, 20.72], [0.0, -9.17, 22.27], [1.61, -10.11, 25.29], [1.61, -8.28, 26.84], [1.58, -10.09, 28.42], [5.12, -6.64, 49.18], [5.83, -4.3, 49.01], [3.87, -3.17, 48.42], [7.18, -7.84, 47.54], [3.5, -5.7, 46.69], [1.4, -4.5, 46.84], [0.54, -1.25, 46.64], [6.66, -4.78, 46.52], [3.61, -3.02, 44.66], [7.21, -7.85, 44.53], [4.52, -6.3, 44.61], [0.39, -3.92, 44.72], [8.46, -5.82, 44.55], [6.61, -4.73, 42.66], [0.6, -1.31, 42.67], [1.38, -4.49, 42.6], [3.45, -5.67, 42.6], [7.18, -7.83, 41.5], [3.6, -3.02, 40.69], [0.02, -3.7, 39.95], [4.79, -6.46, 39.95], [1.23, -1.65, 39.95], [5.99, -4.4, 39.95], [8.37, -5.77, 39.2], [2.41, -5.08, 38.4], [-1.32, -2.92, 37.3], [6.14, -7.25, 37.31], [5.36, -4.06, 37.24], [1.84, -1.98, 37.24], [8.39, -5.78, 35.18], [2.47, -5.12, 35.41], [-0.29, -3.52, 35.27], [5.17, -6.68, 35.15], [3.52, -2.97, 35.55], [1.92, -2.06, 33.43], [5.4, -4.08, 33.12], [6.17, -7.26, 33.01], [-1.3, -2.94, 33.17], [2.47, -5.12, 32.5], [8.78, -5.94, 31.2], [0.47, -3.98, 30.65], [1.23, -1.62, 31.2], [2.74, -10.77, 49.18], [3.44, -8.43, 49.01], [1.49, -7.3, 48.42], [4.8, -11.97, 47.54], [1.11, -9.83, 46.69], [-0.98, -8.63, 46.84], [-1.84, -5.38, 46.64], [4.28, -8.91, 46.52], [1.23, -7.15, 44.66], [4.83, -11.98, 44.53], [2.14, -10.42, 44.61], [-1.99, -8.04, 44.72], [6.08, -9.95, 44.55], [4.22, -8.86, 42.66], [-1.78, -5.43, 42.67], [-1.01, -8.62, 42.6], [1.07, -9.8, 42.6], [4.79, -11.96, 41.5], [1.22, -7.14, 40.69], [-2.36, -7.83, 39.95], [2.41, -10.59, 39.95], [-1.16, -5.78, 39.95], [3.6, -8.52, 39.95], [5.99, -9.9, 39.2], [0.03, -9.21, 38.4], [-3.7, -7.05, 37.3], [3.76, -11.38, 37.31], [2.98, -8.19, 37.24], [-0.54, -6.11, 37.24], [6.0, -9.92, 35.18], [0.09, -9.25, 35.42], [-2.66, -7.65, 35.27], [2.78, -10.81, 35.14], [1.14, -7.1, 35.56], [-0.46, -6.17, 33.43], [3.04, -8.17, 33.11], [3.8, -11.39, 33.01], [-3.67, -7.08, 33.18], [0.23, -9.33, 32.53], [6.34, -10.17, 31.21], [-1.67, -8.23, 30.63], [-1.18, -5.79, 31.2]], "relaxed_positions_A": [[-0.0, -7.33, 6.82], [-0.0, -5.5, 8.37], [-0.0, -7.33, 9.92], [-1.59, -8.26, 12.96], [-1.59, -6.42, 14.51], [-1.59, -8.26, 16.07], [-1.59, -6.42, 19.16], [0.0, -7.34, 20.72], [-1.59, -6.42, 22.27], [-0.05, -7.37, 25.4], [-0.03, -5.51, 26.91], [0.0, -7.35, 28.47], [-1.59, -4.58, 6.82], [7.94, -8.25, 8.37], [-1.59, -4.58, 9.92], [6.36, -11.01, 12.96], [6.36, -9.17, 14.51], [-3.18, -5.5, 16.07], [6.36, -9.17, 19.16], [-1.59, -4.59, 20.72], [6.36, -9.17, 22.27], [-1.62, -4.59, 25.36], [7.89, -8.22, 26.9], [-1.61, -4.53, 28.48], [4.76, -10.08, 6.82], [4.76, -8.25, 8.37], [4.76, -10.08, 9.92], [3.18, -11.01, 12.96], [3.18, -9.17, 14.51], [3.18, -11.01, 16.07], [3.18, -9.17, 19.16], [4.77, -10.09, 20.72], [3.18, -9.17, 22.27], [4.77, -10.1, 25.4], [4.75, -8.22, 26.93], [4.76, -10.06, 28.51], [3.18, -7.33, 6.82], [3.18, -5.5, 8.37], [3.18, -7.33, 9.92], [1.59, -8.26, 12.96], [1.59, -6.42, 14.51], [1.59, -8.26, 16.07], [1.59, -6.42, 19.16], [3.18, -7.34, 20.72], [1.59, -6.42, 22.27], [3.18, -7.36, 25.33], [3.22, -5.53, 26.88], [3.18, -7.33, 28.49], [1.59, -4.58, 6.82], [1.59, -2.74, 8.37], [1.59, -4.58, 9.92], [0.0, -5.5, 12.96], [0.0, -3.67, 14.51], [0.0, -5.5, 16.07], [0.0, -3.67, 19.16], [1.59, -4.59, 20.72], [0.0, -3.67, 22.27], [1.58, -4.58, 25.35], [1.57, -2.72, 26.9], [1.64, -4.62, 28.36], [-0.0, -1.83, 6.82], [4.76, -13.75, 8.37], [-0.0, -1.82, 9.92], [7.94, -8.26, 12.96], [7.94, -6.42, 14.51], [-1.59, -2.75, 16.07], [7.94, -6.42, 19.16], [0.0, -1.83, 20.72], [7.94, -6.42, 22.27], [-0.02, -1.81, 25.36], [9.59, -5.46, 26.94], [-0.06, -1.84, 28.48], [6.35, -7.33, 6.82], [6.35, -5.5, 8.37], [6.35, -7.33, 9.92], [4.77, -8.26, 12.96], [4.77, -6.42, 14.51], [4.77, -8.26, 16.07], [4.77, -6.42, 19.16], [6.36, -7.34, 20.72], [4.77, -6.42, 22.27], [6.33, -7.32, 25.35], [6.32, -5.51, 26.93], [6.34, -7.33, 28.5], [4.76, -4.58, 6.82], [-0.0, -11.0, 8.37], [4.76, -4.58, 9.92], [3.18, -5.5, 12.96], [3.18, -3.67, 14.51], [3.18, -5.5, 16.07], [3.18, -3.67, 19.16], [4.77, -4.59, 20.72], [3.18, -3.67, 22.27], [4.78, -4.58, 25.33], [4.8, -2.77, 26.92], [4.75, -4.59, 28.49], [-1.59, -10.08, 6.82], [-1.59, -8.25, 8.37], [-1.59, -10.08, 9.92], [1.59, -2.75, 12.96], [1.59, -0.92, 14.51], [1.59, -2.75, 16.07], [1.59, -0.92, 19.16], [3.18, -1.83, 20.72], [-3.18, -9.17, 22.27], [-1.58, -10.03, 25.4], [-1.74, -8.17, 26.94], [3.19, -1.84, 28.47], [-3.18, -7.33, 6.82], [6.35, -11.0, 8.37], [-3.18, -7.33, 9.92], [9.53, -5.5, 12.96], [4.77, -11.92, 14.51], [-4.77, -8.26, 16.07], [4.77, -11.92, 19.16], [-3.18, -7.34, 20.72], [4.77, -11.92, 22.27], [-3.23, -7.31, 25.28], [6.34, -11.08, 26.94], [-3.33, -7.25, 28.67], [3.18, -12.83, 6.82], [3.18, -11.0, 8.37], [3.18, -12.83, 9.92], [6.36, -5.5, 12.96], [6.36, -3.67, 14.51], [6.36, -5.5, 16.07], [6.36, -3.67, 19.16], [7.94, -4.59, 20.72], [1.59, -11.92, 22.27], [7.95, -4.58, 25.4], [3.17, -11.0, 26.96], [7.92, -4.6, 28.51], [1.59, -10.08, 6.82], [1.59, -8.25, 8.37], [1.59, -10.08, 9.92], [4.77, -2.75, 12.96], [0.0, -9.17, 14.51], [0.0, -11.01, 16.07], [0.0, -9.17, 19.16], [1.59, -10.09, 20.72], [0.0, -9.17, 22.27], [1.61, -10.1, 25.37], [1.62, -8.28, 26.92], [1.58, -10.09, 28.49], [5.11, -6.63, 49.29], [5.81, -4.28, 49.12], [3.85, -3.16, 48.53], [7.17, -7.82, 47.65], [3.48, -5.69, 46.8], [1.39, -4.49, 46.95], [0.53, -1.23, 46.75], [6.65, -4.77, 46.63], [3.59, -3.01, 44.77], [7.19, -7.84, 44.64], [4.5, -6.28, 44.71], [0.37, -3.9, 44.83], [8.45, -5.81, 44.66], [6.59, -4.72, 42.77], [0.58, -1.29, 42.78], [1.36, -4.48, 42.71], [3.43, -5.65, 42.71], [7.16, -7.82, 41.61], [3.59, -3.0, 40.8], [0.01, -3.69, 40.06], [4.78, -6.44, 40.06], [1.21, -1.64, 40.06], [5.97, -4.38, 40.06], [8.35, -5.76, 39.31], [2.39, -5.07, 38.51], [-1.33, -2.91, 37.41], [6.13, -7.23, 37.42], [5.35, -4.04, 37.34], [1.83, -1.97, 37.35], [8.37, -5.77, 35.3], [2.43, -5.09, 35.44], [-0.31, -3.5, 35.39], [5.14, -6.66, 35.28], [3.55, -2.99, 35.71], [1.87, -2.01, 33.56], [5.42, -4.08, 33.21], [6.17, -7.25, 33.13], [-1.31, -2.93, 33.29], [2.52, -5.14, 32.53], [8.78, -5.93, 31.35], [0.47, -3.96, 30.82], [1.24, -1.62, 31.31], [2.72, -10.76, 49.29], [3.43, -8.41, 49.12], [1.47, -7.28, 48.53], [4.79, -11.95, 47.65], [1.1, -9.82, 46.8], [-1.0, -8.62, 46.95], [-1.86, -5.36, 46.75], [4.27, -8.89, 46.63], [1.21, -7.13, 44.77], [4.81, -11.96, 44.64], [2.12, -10.41, 44.71], [-2.01, -8.03, 44.83], [6.06, -9.94, 44.66], [4.21, -8.84, 42.77], [-1.8, -5.42, 42.78], [-1.02, -8.61, 42.71], [1.05, -9.78, 42.71], [4.78, -11.94, 41.61], [1.2, -7.13, 40.8], [-2.37, -7.82, 40.06], [2.39, -10.57, 40.06], [-1.17, -5.76, 40.06], [3.59, -8.51, 40.06], [5.97, -9.88, 39.31], [0.01, -9.19, 38.51], [-3.72, -7.03, 37.41], [3.75, -11.36, 37.42], [2.97, -8.17, 37.34], [-0.56, -6.1, 37.35], [5.99, -9.89, 35.3], [0.05, -9.22, 35.45], [-2.68, -7.64, 35.41], [2.76, -10.79, 35.29], [1.17, -7.11, 35.71], [-0.51, -6.14, 33.56], [3.05, -8.18, 33.21], [3.8, -11.38, 33.16], [-3.67, -7.07, 33.32], [0.25, -9.34, 32.58], [6.33, -10.17, 31.35], [-1.69, -8.21, 30.79], [-1.17, -5.79, 31.31]], "largest_force_eV_per_A": 0.062}, "run_times": ["structure search with the learned potential PET-MAD and D3 (228 atoms): 439 s on 16 vCPUs (AMD EPYC).", "r²SCAN+rVV10 potentials and edges of a bulk crystal in our DFT code (3 atoms): 9 s on 16 vCPUs (AMD EPYC).", "HSE06 band edges of a bulk crystal in our DFT code (3 atoms): 17 s on 16 vCPUs (AMD EPYC).", "r²SCAN+rVV10 relaxation of a slab in our DFT code, 6 runs (84 to 228 atoms): 68 to 2,568 s each on 16 vCPUs (AMD EPYC).", "r²SCAN+rVV10 single point of a slab in our DFT code, 3 runs (228 atoms): 405 to 643 s each on 60 vCPUs (Intel Xeon).", "r²SCAN+rVV10 single point of a slab in our DFT code, 3 runs (84 to 144 atoms): 116 to 294 s each on 16 vCPUs (AMD EPYC, Intel Xeon).", "r²SCAN+rVV10 relaxation of a slab in our DFT code (84 atoms): 500 s on 16 vCPUs (AMD EPYC).", "r²SCAN+rVV10 single point of a slab in our DFT code (84 atoms): 402 s on 16 vCPUs (AMD EPYC)."]}